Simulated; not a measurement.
{"series": "Single impacts of He at 25 eV on Si(100)-(2×1), with one Br on each dimer atom, along the normal", "what_changes": "the aim", "about": "These values are gathered from the members' own records, and the series may have further members that aren't given here. A pair of members is compared in the methods that have both. The methods disagree on it if two put it in opposite orders, each by more than any stated margin, and it's otherwise too close to tell if one is within that margin. Signs are counted likewise. A percentage is null where the mean size is within the margin. Agreement between methods doesn't show that they're right.", "quantities": [{"quantity": "the greatest kinetic energy of any of the slab's atoms, in eV", "methods_and_checks": ["Each value is from one trajectory of a neutral atom into a slab at rest, by Born–Oppenheimer dynamics in VASP in the functional that is named. It hasn't been checked against measurements."], "members": [{"member": "a point 0.1 Å from the highest Si atom", "note": "Its own record lists a doubt.", "r²SCAN": 1.68}, {"member": "point 1 of an evenly scattered sequence", "note": "Its own record lists a doubt.", "r²SCAN": 7.06}]}, {"quantity": "the potential energy at the step with the greatest force on the projectile, in eV", "methods_and_checks": ["Single points in VASP on structures from one r²SCAN trajectory for each member, counted from the slab at rest and the projectile far away. All the methods share those structures, and what an impact leaves is partly chance, so their agreement doesn't make a jump between members a trend. No such energy has been checked against a measurement."], "members": [{"member": "a point 0.1 Å from the highest Si atom", "note": "Its own record lists a doubt.", "r²SCAN": 14.27, "r²SCAN+rVV10": 14.21, "PBEsol": 13.58, "RPBE": 14.25}, {"member": "point 1 of an evenly scattered sequence", "note": "Its own record lists a doubt.", "r²SCAN": 19.99, "r²SCAN+rVV10": 19.96, "PBEsol": 19.95, "RPBE": 20.61, "HSE06": 20.14}], "agreement": {"margin": 0.2, "all methods": {"on_each_member's_sign": {"agree": 2, "disagree": 0}, "on_each_pair's_order": {"agree": 1, "disagree": 0}}, "r²SCAN+rVV10 against r²SCAN": {"on_each_member's_sign": {"agree": 2, "disagree": 0}, "on_each_pair's_order": {"agree": 1, "disagree": 0}, "mean_difference": -0.045, "mean_absolute_difference_as_percent_of_the_mean_size": 0.3, "mean_absolute_difference_in_changes_between_members_as_percent_of_their_mean_size": 0.5}, "PBEsol against r²SCAN": {"on_each_member's_sign": {"agree": 2, "disagree": 0}, "on_each_pair's_order": {"agree": 1, "disagree": 0}, "mean_difference": -0.365, "mean_absolute_difference_as_percent_of_the_mean_size": 2.1, "mean_absolute_difference_in_changes_between_members_as_percent_of_their_mean_size": 11.4}, "RPBE against r²SCAN": {"on_each_member's_sign": {"agree": 2, "disagree": 0}, "on_each_pair's_order": {"agree": 1, "disagree": 0}, "mean_difference": 0.3, "mean_absolute_difference_as_percent_of_the_mean_size": 1.9, "mean_absolute_difference_in_changes_between_members_as_percent_of_their_mean_size": 11.2}}}]}